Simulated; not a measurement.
{"formula": "PtAu2F8", "space_group": "P2_1/c", "property": "band gap", "method": {"name": "HSE06, without phonons or spin–orbit coupling, but for the values that name the coupling", "program": "dft", "known_error": "We have no test on such magnets, and in our tests on 44 magnetic insulators of 3d metals HSE06 missed the measured gap by 0.7 eV on average."}, "notes": ["The least direct gap is taken within one spin.", "HSE06's band edges were sought on its k-mesh, at points where the ground state's bands lie at or near their edges, and where its own levels pointed to a narrower gap. So a place that symmetry doesn't fix is usually taken from those bands, and is only rough.", "That is with the moments along c, and is only an estimate, since a magnet's band edges may be other states in the two methods.", "Coordinates of k are in the reciprocal axes of the conventional cell.", "The remaining notes are on the crystal's structure and ground state.", "r²SCAN can choose the wrong magnetic order, or give one to a crystal that really has none."], "values": {"band_gap_eV": 2.15, "gap_type": "between opposite spins", "valence_top_at": "near k = (0.18, 0, −0.13)", "conduction_bottom_at": "zone-boundary point k = (0.5, 0, 0)", "least_direct_gap_eV": 2.6, "least_direct_gap_at": "near k = (0.48, 0, −0.94)", "band_gap_with_spin_orbit_eV": 2.02, "sizes_of_the_largest_moments_within_atomic_spheres_μB": {"Au": 0.55, "F": 0.13}}, "structure": {"cell": {"a": 4.736, "b": 11.649, "c": 7.131, "beta": 130.16}, "sites": [["Pt", "2a", 0, 0, 0], ["Au", "4e", 0.2643, 0.187, 0.5204], ["F", "4e", 0.0868, 0.5992, 0.3199], ["F", "4e", 0.0838, 0.1292, 0.8664], ["F", "4e", 0.4235, 0.7271, 0.1622], ["F", "4e", 0.5168, 0.5165, 0.794]], "relaxed_in": "r²SCAN", "starting_structure": "a guess, made by putting other elements into another crystal's structure, and relaxing or resizing it with learned potentials"}, "ground_state": {"method": "r²SCAN", "program": "dft", "energy_above_hull_meV_per_atom": 56, "band_gap_eV": 0.73, "band_gap_with_spin_orbit_eV": 0.6, "magnetic_order": "ferromagnetic"}, "notes_on_the_results": {"notes": ["The valence top is in the majority spin, and the conduction bottom in the other.", "The gap with spin–orbit coupling is HSE06's, less the 0.13 eV that the coupling takes from the gap in r²SCAN on this structure."]}, "run_times": {"this_property": ["HSE06 single point with band energies (22 atoms, 24 k-points, bands at 7 k-points, spin-polarised): 2.7 min on 16 vCPUs (Intel Xeon)."]}}